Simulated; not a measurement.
{"formula": "Bi2(CO3)3", "space_group": "I2_13", "property": "surface energy and band edges", "of": {"face": "(3 1 0)", "terminations": ["O, with CO at 0.36 Å, 2 O at 0.51 Å, O at 0.72 Å, C at 1.10 Å, BiO (out of BiCO) at 1.34 Å, BiO2 at 1.49 Å, CO at 1.85 Å, O at 1.95 Å, BiO (out of BiO2) at 2.21 Å and BiCO at 2.36 Å beneath it as cut", "O (out of BiO2), with O at 0.47 Å, C (out of BiCO) at 0.87 Å, O at 1.59 Å, 2 O at 2.01 Å, O at 2.13 Å and C at 2.60 Å beneath it as cut"]}, "method": {"name": "r²SCAN on a slab", "program": "dft"}, "notes": ["The cut isn't flat, but goes round some atoms.", "The cut breaks 12.1 Bi–O (2.43 to 2.66 Å) bonds per nm², for the two new faces together.", "The slab's two sides differ, so its energy and stress are their means, and any pair of numbers is in the order of the terminations.", "The slab is bare and stoichiometric. A learned potential (PET-OMat) chose its cut.", "The values leave out spin–orbit coupling.", "The remaining notes are on the crystal's structure and ground state.", "With spin–orbit coupling a gap in r²SCAN is usually too narrow, so it needn't be nearer the real one than the gap without."], "caution": "Some of these results are doubtful; see the notes after them.", "structure": {"cell": {"a": 9.42}, "sites": [["Bi", "8a", 0.0311, 0.0311, 0.0311], ["C", "12b", 0.3332, 0, 0.25], ["O", "12b", 0.4684, 0, 0.25], ["O", "24c", 0.0006, 0.1307, 0.2668]], "relaxed_in": "r²SCAN", "starting_structure": "a guess, made by putting other elements into another crystal's structure, and relaxing or resizing it with learned potentials", "slab": {"atoms": 168, "thickness_A": 17.9, "surface_cell": {"a": 9.42, "b": 15.62, "gamma": 107.5}}}, "values": {"mean_surface_energy_J_per_m2": null, "ionisation_energy_eV": null, "electron_affinity_eV": null}, "ground_state": {"method": "r²SCAN", "program": "dft", "energy_above_hull_meV_per_atom": 0, "magnetic_order": "none"}, "notes_on_the_results": {"notes": ["As cut, the slab has an electric field inside, from a polar cut or from charge that passes between its sides, and it wasn't relaxed. Another termination of this face needn't have one. Such a field tilts a slab's levels, and makes its energy depend on its thickness. So its figures are unreliable, and none is given as a value.", "The remaining notes are on the crystal's structure and ground state.", "Without spin–orbit coupling, a wide gap in r²SCAN of an oxide of Bi is typically within about 10% of the measured edge of absorption."], "on_the_method": {"known_error": "None applies, since it gives no value."}}, "run_times": {"this_property": ["The learned potential PET-OMat, first guess at the structure, which DFT may not use (28 atoms): 12 s on 4 vCPUs (AMD EPYC).", "The learned potential PET-OMat, screening and relaxations of candidate slabs, 5 runs: from 3.5 min (at most 128 atoms, 1 face) to 9.3 min (at most 128 atoms, 6 faces) on 16 vCPUs (AMD EPYC), summing to 29 min.", "r²SCAN single point, 19 runs: from 9 s (28 atoms, 42 k-points) to 10 min (168 atoms, 24 k-points, cell with vacuum) on 16 vCPUs (AMD EPYC), summing to 48 min.", "r²SCAN single point (28 atoms, 54 k-points): 36 s on 4 vCPUs (AMD EPYC).", "r²SCAN relaxation in a fixed cell, 4 runs (4 k-points, cell with vacuum): from 75 s (112 atoms, 11 steps) to 7.0 min (168 atoms, 22 steps) on 16 vCPUs (AMD EPYC), summing to 14 min.", "r²SCAN single point with band energies, 2 runs (168 atoms, cell with vacuum): 1.8 min (4 k-points, bands at 6 k-points) and 5.1 min (6 k-points, bands at 17 k-points) on 16 vCPUs (AMD EPYC).", "r²SCAN single point with band energies (28 atoms, 3×3×3 k-mesh, bands at 1 k-point): 12 s on 4 vCPUs (AMD EPYC).", "HSE06 single point with band energies (28 atoms, 3×3×3 k-mesh, bands at 3 k-points): 33 s on 16 vCPUs (AMD EPYC).", "HSE06 single point, 2 runs (112 atoms, cell with vacuum): 64 s (1 k-point) and 2.8 min (2 k-points) on 16 vCPUs (AMD EPYC).", "Together these used 27 vCPU-hours.", "These runs were for 4 cuts of its faces together."]}}